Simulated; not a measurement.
{"film": "amorphous In–Zn oxide (In:Zn = 1:5)", "defect": "one added F", "series": "Added F atoms in amorphous In–Zn oxide (In:Zn = 1:5), from site to site", "method": "Plane-wave PAW DFT in our DFT code, at the one k-point (¼, ¼, ¼) and at the film's own fixed lattice. r²SCAN found the structures, with the middle of a smooth cutoff at 330 eV in the searches and then at 540 eV. HSE06, DD-PBE0 and HISS are single points at those structures, at 510 eV. DD-PBE0 has 1/ε∞ = 0.253 of exact exchange, by the film's calculated ε∞, and HISS is a double range-separated hybrid. An even number of electrons was relaxed without spin, and then tested for a lower magnetic state in r²SCAN, but not in the hybrids. \"HSE06, relaxed\" is no single point, but has each structure converged again in HSE06. At each charge DFT relaxed starting structures about the site. Where a first round of those gave a form of the wanted sort, with an even number of electrons, a learned potential proposed more. The lowest form of that sort was taken, which needn't be the lowest in the cell. Where hops were searched, it then settled, step by step, into any lower minimum that it reaches with its charge kept, either over less than 0.2 eV or, if that minimum is no hop away, by a way no higher than its lowest hop. The film wasn't annealed about it. Only the ion F⁻ was searched, between the film's atoms or in the place of an O that it pushes out. The first starts lay within about 3.5 Å of the chosen O, and were followed wherever they relaxed to. A hop moves the defect by over 1.5 Å, or changes which anions are bonded to each other. It keeps its charge all the way, and in r²SCAN has a barrier back of at least 0.15 eV. Ways on which the charge leaves for a band weren't aimed at, and don't count. A move of under 2.5 Å counts only if the ion both loses a metal and gains one. Changing places with an O was hardly searched. A hop may only cross the void that it's in, and leaving that can take several times as much, so the lowest doesn't show how mobile it is. A hop's barrier is r²SCAN's highest saddle over the start, with no zero-point energy or correction for images. Where it has several, those within 0.1 eV of that one were tested too, and some lower ones, as where its prefactor is large. Its rate adds the waiting time over any of them that lengthens the wait by a quarter or more in some method. An untested one may still be the slowest. A rate is along that one way, and counts no time in any minimum but the start. A hop's end may fall further. A single hop may be undone, so these aren't the activation energies of diffusion. Climbing-image nudged elastic bands (NEBs) ran towards the likeliest neighbouring minima. A saddle was sought at each hump, and any that converged was relaxed down both sides, until saddles, or NEBs with no hump, joined the two ends, or a few rounds had run. The lowest hops found are given, with each sort of end in turn. Rates are from harmonic transition-state theory with quantum modes and no thermal expansion, times Skodje and Truhlar's tunnelling factor for a parabolic barrier. A prefactor is one saddle's rate divided by exp(−barrier/kT), so it includes the zero-point energy, which the barrier leaves out. Every method's rate has r²SCAN's prefactor, in which any other mode within 15 cm⁻¹ of zero counts as 15. The modes are the whole cell's, at the lower cutoff. Structures and charges are r²SCAN's. A way that was still unjoined after a few rounds of NEBs was dropped, unless those put it under every joined hop, in which case more were run. In, Ga and Zn count as bonded to O, F or N within 2.65, 2.35 and 2.5 Å, and to Cl within 0.35 more. Two anions are bonded within 2.1 Å, or 2.3 with Cl. A metal's count of O leaves out an added O₂. Its bond to O is broken or made if it passes that length by 0.15 Å on both sides.", "film's_making": "The film is modelled by 6 cubic, periodic and stoichiometric cells of 150 atoms, with no surface and no hydrogen of their own. A learned potential cooled each from a melt, at 30 K/ps from 1,900 to 700 K, at no pressure. Most compositions were cooled more slowly, but those like this one then tend to crystallise. 2 more of this film's cells were dropped for beginning to crystallise. r²SCAN relaxed the cells to zero pressure, though a cube keeps a shear stress of about 1 GPa, and aged them: it put a vacancy (neutral, and +2) or a proton at each O, or a hydride beside each metal atom, relaxed, undid that and relaxed again, and kept any form that was over 0.04 eV lower with no O–O or metal–metal bond. A wider search can still find lower ones. A sputtered or ALD film isn't made so, and its structure may differ.", "known_errors": "At 14 sites of seven such defects in two compositions, r²SCAN's search was repeated with about twice the starts and paths. Two, of F and Cl in an O's place, found lower starts and hadn't ended. Of the others' 14 lowest barriers, eight stayed within 0.05 eV, and six fell, by 3 to 23%, so a lower hop is often missed. Converged again in cells four times as large, in r²SCAN at the lower cutoff, 13 barriers moved by 0.06 eV (root mean square; 4% of their mean), and one of them by about 20%. Another, which moves 26 atoms, didn't converge there. At the same structures, 94 r²SCAN barriers, none of them O₂'s, differed in VASP by 0.05 eV (root mean square; 4% of their mean), and the oxide ion's by 9%. Against the RPA at the same structures, 131 barriers of F, Cl, N₂ and the oxide ion differed by 8% in r²SCAN, 4% in HSE06, 5% in DD-PBE0 and 14% in HISS (root mean squares, over their mean of 1.3 eV). These defects' prefactors weren't tested, and nor was the harmonic approximation.", "lab_check": "We know of no measured barrier or rate that is surely this defect's, so these values are unchecked.", "cell": {"atoms": "In12 Zn60 O78", "side_Å": 12.31, "film's_density_g/cm³": 5.92}, "site": "cell 1, site 131, an O that was chosen at random, apart from its cell's others", "charges": [{"charge": "−1", "start": {"it_is": "a fluoride ion", "its_anions": [{"atom": "F", "its_metals_(and_how_many_O_each_has)": "Zn at 2.12 Å (4 O), Zn at 2.15 Å (3 O), Zn at 2.19 Å (4 O)", "Bader_charge_e": -0.81}]}, "search": "21 relaxations at neighbouring places, 32 NEBs and 40 saddles, some of which may be the same", "hops": [{"hop": "F moves to another place", "its_move_Å": 2.6, "its_metals": {"kept": "Zn", "lost": "Zn2", "gained": "Zn3"}, "saddles_on_the_way": 1, "film's_change": {"furthest_move": "F by 2.60 Å", "move_over_0.5_Å": "1 F"}, "saddle": {"its_unstable_mode_moves_most": "F", "its_anions": [{"atom": "F", "its_metals_(and_how_many_O_each_has)": "Zn at 2.08 Å (3 O), Zn at 2.10 Å (4 O), Zn at 2.17 Å (4 O)", "Bader_charge_e": -0.82}], "atoms_within_3.5_Å_of_the_moving_F_xyz": "F 0.00 0.00 0.00; Zn 0.07 1.67 -1.24; Zn 0.77 1.33 1.43; Zn -1.16 -1.23 1.35; O -0.43 0.25 -2.43; O -0.42 0.19 2.50; Zn -2.08 -0.79 -1.58; O -1.82 -2.23 -0.24; O 1.19 2.64 0.01; O 2.39 0.10 1.65; Zn 0.96 -1.11 -2.53; O 0.36 -2.36 1.89; Zn 2.92 -0.99 0.18", "imaginary_wavenumber_cm⁻¹": 71}, "end": {"it_is": "a fluoride ion", "its_anions": [{"atom": "F", "its_metals_(and_how_many_O_each_has)": "Zn at 2.09 Å (4 O), Zn at 2.16 Å (4 O), Zn at 2.27 Å (4 O), Zn at 2.38 Å (3 O)", "Bader_charge_e": -0.82}]}, "end_over_the_start_eV": {"r²SCAN": 0.12, "HSE06": 0.12, "DD-PBE0": 0.12, "HISS": 0.13, "HSE06, relaxed": 0.12}, "barrier_eV": {"r²SCAN": 0.33, "HSE06": 0.33, "DD-PBE0": 0.33, "HISS": 0.36, "HSE06, relaxed": 0.34}, "barrier's_range_across_methods": {"eV": 0.03, "percent_of_their_mean": 9}, "zero-point_change_eV": -0.01, "rates": {"100 °C": {"prefactor_THz": 1.9, "log10_of_the_rate_per_second": {"r²SCAN": 7.8, "HSE06": 7.8, "DD-PBE0": 7.8, "HISS": 7.4, "HSE06, relaxed": 7.7}, "range_in_decades": 0.4}, "250 °C": {"prefactor_THz": 1.8, "log10_of_the_rate_per_second": {"r²SCAN": 9.1, "HSE06": 9.1, "DD-PBE0": 9.1, "HISS": 8.8, "HSE06, relaxed": 9.0}, "range_in_decades": 0.3}, "400 °C": {"prefactor_THz": 1.8, "log10_of_the_rate_per_second": {"r²SCAN": 9.8, "HSE06": 9.8, "DD-PBE0": 9.8, "HISS": 9.6, "HSE06, relaxed": 9.7}, "range_in_decades": 0.2}}}, {"hop": "F moves to another place", "its_move_Å": 4.12, "its_metals": {"kept": "Zn", "lost": "Zn2", "gained": "Zn3"}, "saddles_on_the_way": 2, "film's_change": {"furthest_move": "F by 4.12 Å", "move_over_0.5_Å": "1 F, 1 In, 4 Zn and 1 O", "bonds_broken": "1 In–O and 3 Zn–O", "bonds_made": "2 In–O and 2 Zn–O"}, "saddle": {"its_unstable_mode_moves_most": "F", "its_anions": [{"atom": "F", "its_metals_(and_how_many_O_each_has)": "Zn at 2.09 Å (3 O), Zn at 2.14 Å (4 O), Zn at 2.23 Å (4 O), Zn at 2.46 Å (4 O)", "Bader_charge_e": -0.82}], "atoms_within_3.5_Å_of_the_moving_F_xyz": "F 0.00 0.00 0.00; Zn 1.23 -0.18 -1.68; Zn -0.83 0.09 1.97; Zn -0.65 2.10 -0.37; Zn -2.40 -0.27 -0.48; O 0.81 -1.11 2.08; O 0.31 1.52 -1.95; O -2.04 1.32 0.76; O 2.06 -1.58 -0.58; Zn 0.87 -2.56 0.75; Zn 2.53 -0.64 1.09; O -2.28 -1.78 0.72; O -2.00 -0.51 -2.31; O -0.07 1.91 2.82", "imaginary_wavenumber_cm⁻¹": 106}, "end": {"it_is": "a fluoride ion", "its_anions": [{"atom": "F", "its_metals_(and_how_many_O_each_has)": "Zn at 2.10 Å (3 O), Zn at 2.24 Å (4 O), Zn at 2.28 Å (4 O), Zn at 2.35 Å (4 O)", "Bader_charge_e": -0.82}]}, "end_over_the_start_eV": {"r²SCAN": 0.26, "HSE06": 0.29, "DD-PBE0": 0.29, "HISS": 0.28, "HSE06, relaxed": 0.28}, "barrier_eV": {"r²SCAN": 1.18, "HSE06": 1.24, "DD-PBE0": 1.24, "HISS": 1.3, "HSE06, relaxed": 1.23}, "barrier's_range_across_methods": {"eV": 0.12, "percent_of_their_mean": 10}, "zero-point_change_eV": 0.0, "rates": {"100 °C": {"prefactor_THz": 6.3, "log10_of_the_rate_per_second": {"r²SCAN": -3.1, "HSE06": -3.9, "DD-PBE0": -3.9, "HISS": -4.8, "HSE06, relaxed": -3.8}, "range_in_decades": 1.7}, "250 °C": {"prefactor_THz": 6.5, "log10_of_the_rate_per_second": {"r²SCAN": 1.5, "HSE06": 0.9, "DD-PBE0": 0.9, "HISS": 0.3, "HSE06, relaxed": 1.0}, "range_in_decades": 1.2}, "400 °C": {"prefactor_THz": 6.7, "log10_of_the_rate_per_second": {"r²SCAN": 4.0, "HSE06": 3.6, "DD-PBE0": 3.6, "HISS": 3.1, "HSE06, relaxed": 3.6}, "range_in_decades": 0.9}}}], "barriers_of_the_other_hops_that_were_found,_in_r²SCAN_at_the_lower_cutoff_eV": [1.25, 1.4, 2.22]}], "note_on_the_runs": "A run of rough relaxations has up to four, with the time of all and the steps of the longest.", "run_times": ["rough r²SCAN relaxations of a search, in our DFT code, 6 runs (151 atoms): 140 to 417 s each on 4 vCPUs (AMD EPYC).", "rough r²SCAN bands, with their saddles and descents, in our DFT code, 32 runs (151 atoms): 170 to 5,642 s each on 4 vCPUs (AMD EPYC, AMD EPYC 9755, Intel Xeon).", "r²SCAN saddle search and single point, in our DFT code, 2 runs (151 atoms): 204 to 284 s each on 8 vCPUs (AMD EPYC 9755).", "single points in HSE06, DD-PBE0, HISS, with the search for lower states, in our DFT code, 4 runs (151 atoms): 36 s each on one H100.", "HSE06 saddle search and single point, in our DFT code, 2 runs (151 atoms): 21 to 24 s each on one H100.", "r²SCAN relaxation and single point, in our DFT code, 2 runs (151 atoms): 223 to 235 s each on 8 vCPUs (AMD EPYC 9755).", "HSE06 relaxation and single point, in our DFT code, 2 runs (151 atoms): 20 to 21 s each on one H100.", "the whole cell's rough r²SCAN force constants, by finite differences, in our DFT code, 3 runs (151 atoms): 147 to 148 s each on one H100."]}